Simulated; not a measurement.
{"material": "I4/mmm Ba₂ZrO₄(001) on Pnnm FeSe₂(101)", "family": "junctions of semiconductors and insulators", "design": {"substrate": "FeSe2", "film": "Ba2ZrO4", "fit": 1}, "method": "One abrupt interface between two stoichiometric slabs in vacuum, at 0 K, with the film strained to the substrate. Indices are on the axes of each space group's standard setting. Each crystal was relaxed beforehand in r²SCAN+rVV10 in VASP. The learned potential PET-MAD ranked its faces and endings, and with D3 chose the arrangement, and but for magnetic metals and some other magnets set the film's thinning and inner displacements and each slab's far face, which DFT holds as they are. r²SCAN+rVV10 in our DFT code (PAW, 480 eV, dipole correction) relaxed up to 6 Å on each side of the interface, and the same atoms of each slab alone, for up to three pairs of endings. The values are those of the pair with the highest work of separation less the cost of its two cuts, which is the potential's less what the bare slabs gain in DFT. Band edges are those of the unstrained bulk crystals in HSE06, plus any spin–orbit shift, lined up by the atoms' potentials in each slab's middle, and followed to the interface along any field there. The spin–orbit shifts of FeSe₂ and Ba₂ZrO₄ are from r²SCAN in VASP.", "check_against_measurements": {"summary": "The valence offsets were compared with published measurements on 103 pairs, whatever face was measured, and the conduction offsets on 40, many of them derived from measured gaps. They were 0.91 and 0.93 eV off (root mean square). Half of the valence offsets were within 0.38 eV, but 19 missed by over 1 eV, and the worst by 3.9 eV. Sorted afterwards, those with a face that is said to be made neutral by a partly filled plane, or with a warning of a field, did no better than predicting no change, and those with a gap of over 6 eV were about 1.2 eV off. The work and the dipole are unchecked. About a fifth of the library was added after this comparison: most of its magnets, ordered alloys and semimetals, every crystal of over 24 atoms, and those with Pr, Nd or a noble gas.", "properties": {"valence offset": {"bar": "missed, with a mean error in a change of 0.92 eV, against a bar of 0.35 and 1.76 for predicting no change", "least_change_taken_as_resolved": "0.95 eV"}, "conduction offset": {"bar": "missed, with a mean error in a change of 0.70 eV, against a bar of 0.35 and 1.42 for predicting no change", "least_change_taken_as_resolved": "0.95 eV"}}}, "known_limit": "Our DFT code often warns that a k-mesh, which is shifted off Γ, lacks the crystal's symmetry. For 107 bulk crystals with that warning, the HSE06 gaps were within 0.1 eV of VASP's. Its effect on the slabs is untested.", "warnings": ["Nothing tests how far the two crystals would react in time, or whether this interface could be grown. Other faces, endings or oxygen contents can give very different values."], "caution": "Some of these results are doubtful; see the notes after them.", "substrate": {"formula": "FeSe2", "space_group": "Pnnm", "lattice_lengths_A": [4.77, 5.745, 3.572], "face": "(101)", "cells_in_the_ending": 1, "outer_planes_before_relaxing": "Se₂, Fe₂ at 0.6 Å, Se₂ at 1.2 Å, Se₂ at 2.9 Å", "on_the_relaxed_bare_face": "each element's outermost atom lies at a depth of 0.0 Å for Se and 0.7 Å for Fe", "hse06_gap_eV": 1.55, "r2scan_rvv10_gap_without_spin_orbit_coupling_eV": 0.79, "spin_orbit_coupling_included": true, "bare_ionisation_energy_eV": 5.48, "bare_electron_affinity_eV": 3.92}, "film": {"formula": "Ba2ZrO4", "space_group": "I4/mmm", "lattice_lengths_A": [4.182, 4.182, 13.431], "face": "(001)", "cells_in_the_ending": 1, "outer_planes_before_relaxing": "BaO, ZrO₂ at 2.1 Å", "on_the_relaxed_bare_face": "each element's outermost atom lies at a depth of 0.0 Å for O, 0.1 Å for Ba and 2.1 Å for Zr", "note": "The lattice lengths are the unstrained crystal's, and the bare levels the strained film's.", "hse06_gap_eV": 4.61, "r2scan_rvv10_gap_without_spin_orbit_coupling_eV": 3.61, "spin_orbit_coupling_included": true, "bare_ionisation_energy_eV": 4.63, "bare_electron_affinity_eV": 0.02}, "fit": "2 cells of Ba₂ZrO₄(001) on 1 of FeSe₂(101), with [110] along [010], in 34.2 Å² and 90 atoms; the film is strained by +0.8% and −2.9% in the plane and +1.0% along its normal", "values": {"valence_offset_eV": -0.41, "conduction_offset_eV": 2.64, "work_of_separation_J_per_m2": 0.5, "shortest_distance_across_A": 3.31, "interface_dipole_eV": -1.26, "alignment": "straddling (type I), with the lower conduction edge in FeSe₂ and the higher valence edge in FeSe₂"}, "standard_errors": {}, "definitions": {"valence_offset_eV": "The film's valence edge less the substrate's.", "conduction_offset_eV": "The film's conduction edge less the substrate's.", "work_of_separation_J_per_m2": "The energy to part the interface into two relaxed slabs, with the film still strained.", "shortest_distance_across_A": "The shortest distance between an atom of the substrate and one of the film.", "interface_dipole_eV": "How far joining raises the film's levels against the substrate's, from where a common vacuum level puts them."}, "search": ["the learned potential PET-MAD, with D3's dispersion, relaxed 32 placings, and has a work of separation of 0.68 J/m² for this one", "FeSe₂ ends, before relaxing and in one cell of its face, in Se₂, Fe₂ at 0.6 Å, Se₂ at 1.2 Å, Se₂ at 2.9 Å", "Ba₂ZrO₄ ends, before relaxing and in one cell of its face, in BaO, ZrO₂ at 2.1 Å"], "other_endings": [], "bonding": "shortest distance across 3.31 Å (Ba–Se, the film's atom first); contacts within 1.17 times their covalent radii and 0.7 Å of both atoms' shortest: Ba–Se 8.8 per nm² at 3.31–3.69 Å", "structure": {"cell_A": [[5.745, 0.0, 0.0], [0.0, 5.959, 0.0], [0.0, 0.0, 56.0]], "symbols": "Se Se Fe Fe Se Se Se Se Fe Fe Se Se Se Se Fe Fe Se Se Se Se Fe Fe Se Se Se Se Fe Fe Se Se Se Se Fe Fe Se Se Se Se Fe Fe Se Se Se Se Fe Fe Se Se O Ba Zr O O Ba O O Ba Zr O O Ba O O Ba Zr O O Ba O O Ba Zr O O Ba O O Ba Zr O O Ba O O Ba Zr O O Ba O", "substrate_atoms": 48, "positions_from_the_learned_potential_A": [[2.11, 2.13, 7.15], [0.75, 5.12, 7.15], [0.08, 2.99, 7.88], [2.79, 0.01, 7.88], [3.63, 3.77, 8.25], [4.98, 0.79, 8.25], [2.11, 0.09, 10.0], [0.76, 3.07, 10.0], [0.0, 0.93, 10.56], [2.87, 3.91, 10.56], [3.63, 1.74, 11.18], [4.99, 4.72, 11.18], [2.12, 3.93, 12.81], [0.75, 0.95, 12.81], [0.0, 4.74, 13.42], [2.87, 1.76, 13.42], [3.62, 5.56, 14.03], [4.99, 2.58, 14.03], [2.12, 1.79, 15.67], [0.75, 4.77, 15.67], [0.0, 2.6, 16.28], [2.87, 5.58, 16.28], [3.62, 3.42, 16.89], [4.99, 0.44, 16.89], [2.12, 5.61, 18.53], [0.75, 2.63, 18.53], [0.0, 0.46, 19.14], [2.87, 3.44, 19.14], [3.62, 1.28, 19.75], [4.99, 4.26, 19.75], [2.12, 3.47, 21.39], [0.75, 0.49, 21.39], [0.0, 4.28, 22.0], [2.87, 1.3, 22.0], [3.62, 5.1, 22.61], [4.99, 2.12, 22.61], [2.11, 1.32, 24.24], [0.76, 4.3, 24.24], [5.74, 2.13, 24.86], [2.88, 5.12, 24.86], [3.62, 2.97, 25.42], [4.99, 5.95, 25.41], [2.1, 5.21, 27.17], [0.76, 2.24, 27.16], [5.68, 0.05, 27.55], [2.95, 3.03, 27.57], [3.64, 0.91, 28.25], [4.98, 3.89, 28.24], [2.46, 2.46, 48.85], [2.47, 5.44, 48.75], [2.47, 2.46, 46.77], [1.03, 0.97, 46.77], [3.9, 0.97, 46.77], [2.47, 5.44, 44.74], [2.47, 2.46, 44.61], [2.47, 5.44, 42.12], [2.47, 2.46, 42.0], [2.47, 5.44, 39.99], [3.9, 0.97, 39.99], [1.03, 0.97, 39.99], [2.47, 2.46, 37.98], [2.47, 5.44, 37.86], [2.54, 2.41, 35.38], [2.48, 5.46, 35.21], [2.45, 2.43, 33.19], [0.86, 1.11, 33.3], [3.73, 0.78, 33.1], [2.42, 5.28, 31.09], [2.3, 2.58, 31.15], [5.34, 5.44, 48.85], [5.35, 2.47, 48.75], [5.34, 5.44, 46.77], [3.9, 3.95, 46.77], [1.02, 3.95, 46.77], [5.34, 2.46, 44.74], [5.34, 5.44, 44.61], [5.34, 2.46, 42.12], [5.34, 5.44, 42.0], [5.34, 2.46, 39.99], [1.03, 3.95, 39.99], [3.9, 3.95, 39.99], [5.34, 5.44, 37.98], [5.34, 2.46, 37.86], [5.25, 5.47, 35.39], [5.33, 2.45, 35.22], [5.34, 5.4, 33.19], [4.06, 3.76, 33.15], [1.18, 4.09, 33.36], [5.34, 2.29, 31.15], [5.53, 5.5, 31.16]], "relaxed_positions_A": [[2.11, 2.13, 7.15], [0.75, 5.12, 7.15], [0.08, 2.99, 7.88], [2.79, 0.01, 7.88], [3.63, 3.77, 8.25], [4.98, 0.79, 8.25], [2.11, 0.09, 10.0], [0.76, 3.07, 10.0], [0.0, 0.93, 10.56], [2.87, 3.91, 10.56], [3.63, 1.74, 11.18], [4.99, 4.72, 11.18], [2.12, 3.93, 12.81], [0.75, 0.95, 12.81], [0.0, 4.74, 13.42], [2.87, 1.76, 13.42], [3.62, 5.56, 14.03], [4.99, 2.58, 14.03], [2.12, 1.79, 15.67], [0.75, 4.77, 15.67], [0.0, 2.6, 16.28], [2.87, 5.58, 16.28], [3.62, 3.42, 16.89], [4.99, 0.44, 16.89], [2.12, 5.61, 18.53], [0.75, 2.63, 18.53], [0.0, 0.46, 19.14], [2.87, 3.44, 19.14], [3.62, 1.28, 19.75], [4.99, 4.26, 19.75], [2.12, 3.47, 21.39], [0.75, 0.49, 21.39], [0.0, 4.28, 22.0], [2.87, 1.3, 22.0], [3.62, 5.1, 22.61], [4.99, 2.12, 22.61], [2.11, 1.32, 24.25], [0.75, 4.3, 24.25], [5.73, 2.13, 24.85], [2.87, 5.11, 24.85], [3.62, 2.97, 25.45], [4.98, 5.96, 25.44], [2.08, 5.19, 27.17], [0.74, 2.21, 27.17], [5.65, 0.02, 27.59], [2.91, 2.99, 27.59], [3.63, 0.91, 28.25], [4.94, 3.9, 28.24], [2.52, 2.5, 48.77], [2.52, 5.48, 48.67], [2.52, 2.5, 46.69], [1.08, 1.01, 46.69], [3.95, 1.0, 46.69], [2.52, 5.48, 44.66], [2.52, 2.5, 44.53], [2.52, 5.48, 42.04], [2.52, 2.5, 41.92], [2.52, 5.48, 39.91], [3.96, 1.01, 39.91], [1.08, 1.01, 39.91], [2.52, 2.5, 37.9], [2.52, 5.48, 37.78], [2.58, 2.5, 35.25], [2.53, 5.48, 35.15], [2.52, 2.48, 33.12], [0.97, 1.12, 33.19], [3.83, 0.87, 33.05], [2.5, 5.35, 31.09], [2.42, 2.61, 31.03], [5.39, 5.47, 48.77], [5.4, 2.5, 48.67], [5.39, 5.48, 46.69], [3.95, 3.99, 46.69], [1.08, 3.98, 46.69], [5.39, 2.5, 44.66], [5.39, 5.48, 44.53], [5.39, 2.5, 42.04], [5.39, 5.48, 41.92], [5.39, 2.5, 39.91], [1.08, 3.99, 39.91], [3.95, 3.99, 39.91], [5.39, 5.48, 37.9], [5.39, 2.5, 37.78], [5.34, 5.49, 35.26], [5.39, 2.5, 35.15], [5.4, 5.46, 33.12], [4.09, 3.86, 33.06], [1.21, 4.1, 33.19], [5.42, 2.37, 31.13], [5.54, 5.58, 31.04]], "largest_force_eV_per_A": 0.067}, "notes_on_the_results": {"warnings": ["The comparison with measurements had no search of the whole zone, and took every spin–orbit shift from r²SCAN, so it doesn't test how the edges of FeSe₂ are found here."]}, "run_times": ["structure search with the learned potential PET-MAD and D3 (90 atoms): 182 s on 16 vCPUs (AMD EPYC).", "r²SCAN+rVV10 potentials and edges of a bulk crystal in our DFT code, 2 runs (6 to 7 atoms): 6 to 8 s each on 16 vCPUs (AMD EPYC).", "HSE06 band edges of a bulk crystal in our DFT code, 2 runs (6 to 7 atoms): 9 to 12 s each on 16 vCPUs (AMD EPYC).", "r²SCAN+rVV10 relaxation of a slab in our DFT code, 3 runs (42 to 90 atoms): 68 to 991 s each on 16 vCPUs (AMD EPYC, Intel Xeon).", "r²SCAN+rVV10 single point of a slab in our DFT code, 3 runs (42 to 90 atoms): 13 to 159 s each on 16 vCPUs (AMD EPYC).", "HSE06 band edges of FeSe₂, at listed points and over the zone, in our DFT code (6 atoms): 11 s on 16 vCPUs (AMD EPYC).", "HSE06 band edges of Ba₂ZrO₄, at listed points and over the zone, in our DFT code (7 atoms): 14 s on 16 vCPUs (AMD EPYC)."]}